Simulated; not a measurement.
{"series": "Selective deposition: each precursor on a layer of Si(nPr)(OMe)₃ [trimethoxy(propyl)silane] on amorphous Ta₂O₅ with 4.7 OH per nm²", "what_changes": "the precursor", "about": "These values are gathered from the members' own records, and the series may have further members that aren't given here. A pair of members is compared in the methods that have both. The methods disagree on it if two put it in opposite orders, each by more than any stated margin, and it's otherwise too close to tell if one is within that margin. Signs are counted likewise. A percentage is null where the mean size is within the margin. Agreement between methods doesn't show that they're right.", "quantities": [{"quantity": "the whole precursor's adsorption energy on the full layer, in eV", "methods_and_checks": ["Plane-wave PAW DFT on slabs in the DFT code. Learned potentials proposed the structures, r²SCAN+rVV10 converged them, and any other method is a single point on those. Energies have no zero-point terms. Each member has the fastest of its searched reactions, by transition-state theory at 250 °C and 10 Pa, so the sort can change along the series. A product can fall back until its by-product leaves, or until a further step uses it up, which is assumed to take a second. An H atom that splits off an arriving molecule on a metal is assumed not to return. The layer is one packing in a small periodic cell, on an ideal slab, and a missing molecule repeats in every cell. A real layer has a range of gaps, and boundaries and dirt, and can spread aside to make room. A co-reactant can also change it, as by hydrolysing a silane's remaining ligands. So these numbers don't say whether a real film grows. No barrier in a layer has been checked against a measurement. Forty cases on layers were searched again, from another seed and with twice the effort. In r²SCAN+rVV10, 76 bound states moved by 0.06 eV on average (5% of the binding), and three were lower by 0.2 to 0.9 eV. 126 reactions' tops moved by 0.15 eV (13% of their mean distance from the gas's level): 12 were lower by 0.2 to 1.3 eV, and 14 higher by 0.2 to 1.0. So the fastest rate at 250 °C moved over a hundredfold on 17 of 75 faces. Both searches share their potentials and their rules for sites, and can miss the same path. These are calculated steps on ideal slabs, and no forecast of whether or where a film grows, even where the methods agree. A rule that we built on such steps called 22 of 50 published cases of selective deposition rightly (44%), where always saying “no selectivity” gets 25."], "members": [{"member": "Hf(NMe₂)₄ [tetrakis(dimethylamido)hafnium]", "r²SCAN+rVV10": -0.9, "rev-vdW-DF2": -0.79, "optB88-vdW": -1.19, "HSE06-D3(BJ)": -0.99, "ωB97M-V": -0.98}, {"member": "HfCl₄ [hafnium tetrachloride]", "r²SCAN+rVV10": -1.43, "rev-vdW-DF2": -1.26, "optB88-vdW": -1.49, "HSE06-D3(BJ)": -1.64, "ωB97M-V": -1.49}, {"member": "MoCl₅ [molybdenum pentachloride]", "r²SCAN+rVV10": -1.19, "rev-vdW-DF2": -1.01, "optB88-vdW": -1.29, "HSE06-D3(BJ)": -1.3}, {"member": "MoO₂Cl₂ [dichlorodioxomolybdenum]", "r²SCAN+rVV10": -0.98, "rev-vdW-DF2": -0.81, "optB88-vdW": -0.98, "HSE06-D3(BJ)": -1.09, "ωB97M-V": -0.94}, {"member": "Ru(tmm)(CO)₃ [tricarbonyl(trimethylenemethane)ruthenium]", "r²SCAN+rVV10": -0.7, "rev-vdW-DF2": -0.62, "optB88-vdW": -0.89, "HSE06-D3(BJ)": -0.74, "ωB97M-V": -0.72}]}, {"quantity": "the energy of the fastest reaction's top on the full layer, from the reactants, in eV", "methods_and_checks": ["Plane-wave PAW DFT on slabs in the DFT code. Learned potentials proposed the structures, r²SCAN+rVV10 converged them, and any other method is a single point on those. Energies have no zero-point terms. Each member has the fastest of its searched reactions, by transition-state theory at 250 °C and 10 Pa, so the sort can change along the series. A product can fall back until its by-product leaves, or until a further step uses it up, which is assumed to take a second. An H atom that splits off an arriving molecule on a metal is assumed not to return. The layer is one packing in a small periodic cell, on an ideal slab, and a missing molecule repeats in every cell. A real layer has a range of gaps, and boundaries and dirt, and can spread aside to make room. A co-reactant can also change it, as by hydrolysing a silane's remaining ligands. So these numbers don't say whether a real film grows. No barrier in a layer has been checked against a measurement. Forty cases on layers were searched again, from another seed and with twice the effort. In r²SCAN+rVV10, 76 bound states moved by 0.06 eV on average (5% of the binding), and three were lower by 0.2 to 0.9 eV. 126 reactions' tops moved by 0.15 eV (13% of their mean distance from the gas's level): 12 were lower by 0.2 to 1.3 eV, and 14 higher by 0.2 to 1.0. So the fastest rate at 250 °C moved over a hundredfold on 17 of 75 faces. Both searches share their potentials and their rules for sites, and can miss the same path. These are calculated steps on ideal slabs, and no forecast of whether or where a film grows, even where the methods agree. A rule that we built on such steps called 22 of 50 published cases of selective deposition rightly (44%), where always saying “no selectivity” gets 25."], "members": [{"member": "Hf(NMe₂)₄ [tetrakis(dimethylamido)hafnium]", "note": "O–H* + Hf(NMe₂)₄ → O–Hf(NMe₂)₃* + HNMe₂. Somewhere on its path other bonds changed too, or an inhibitor was pushed up.", "r²SCAN+rVV10": -1.55, "rev-vdW-DF2": -1.14, "optB88-vdW": -1.61, "HSE06-D3(BJ)": -1.47, "ωB97M-V": -1.68}, {"member": "HfCl₄ [hafnium tetrachloride]", "note": "O–H* + HfCl₄ → O–HfCl₃* + HCl.", "r²SCAN+rVV10": -0.77, "rev-vdW-DF2": -0.57, "optB88-vdW": -0.79, "HSE06-D3(BJ)": -0.85, "ωB97M-V": -0.77}, {"member": "MoCl₅ [molybdenum pentachloride]", "note": "O–H* + MoCl₅ → O–MoCl₄* + HCl.", "r²SCAN+rVV10": 0.07, "rev-vdW-DF2": 0.22, "optB88-vdW": -0.05, "HSE06-D3(BJ)": 0.01}, {"member": "MoO₂Cl₂ [dichlorodioxomolybdenum]", "note": "O–H* + MoO₂Cl₂ → O–MoO₂Cl* + HCl.", "r²SCAN+rVV10": -0.32, "rev-vdW-DF2": -0.15, "optB88-vdW": -0.33, "HSE06-D3(BJ)": -0.41, "ωB97M-V": -0.27}, {"member": "Ru(tmm)(CO)₃ [tricarbonyl(trimethylenemethane)ruthenium]", "note": "O–H* + Ru(tmm)(CO)₃ → O–Ru(CO)₃(tmm·H)*.", "r²SCAN+rVV10": 0.74, "rev-vdW-DF2": 0.92, "optB88-vdW": 0.55, "HSE06-D3(BJ)": 0.79, "ωB97M-V": 0.73}]}, {"quantity": "the whole precursor's adsorption energy on the layer with one molecule missing, in eV", "methods_and_checks": ["Plane-wave PAW DFT on slabs in the DFT code. Learned potentials proposed the structures, r²SCAN+rVV10 converged them, and any other method is a single point on those. Energies have no zero-point terms. Each member has the fastest of its searched reactions, by transition-state theory at 250 °C and 10 Pa, so the sort can change along the series. A product can fall back until its by-product leaves, or until a further step uses it up, which is assumed to take a second. An H atom that splits off an arriving molecule on a metal is assumed not to return. The layer is one packing in a small periodic cell, on an ideal slab, and a missing molecule repeats in every cell. A real layer has a range of gaps, and boundaries and dirt, and can spread aside to make room. A co-reactant can also change it, as by hydrolysing a silane's remaining ligands. So these numbers don't say whether a real film grows. No barrier in a layer has been checked against a measurement. Forty cases on layers were searched again, from another seed and with twice the effort. In r²SCAN+rVV10, 76 bound states moved by 0.06 eV on average (5% of the binding), and three were lower by 0.2 to 0.9 eV. 126 reactions' tops moved by 0.15 eV (13% of their mean distance from the gas's level): 12 were lower by 0.2 to 1.3 eV, and 14 higher by 0.2 to 1.0. So the fastest rate at 250 °C moved over a hundredfold on 17 of 75 faces. Both searches share their potentials and their rules for sites, and can miss the same path. These are calculated steps on ideal slabs, and no forecast of whether or where a film grows, even where the methods agree. A rule that we built on such steps called 22 of 50 published cases of selective deposition rightly (44%), where always saying “no selectivity” gets 25."], "members": [{"member": "Hf(NMe₂)₄ [tetrakis(dimethylamido)hafnium]", "note": "No sound bound state of the whole precursor was found, but a pose reacted as DFT relaxed it."}, {"member": "HfCl₄ [hafnium tetrachloride]", "r²SCAN+rVV10": -1.85, "rev-vdW-DF2": -1.53, "optB88-vdW": -1.75, "HSE06-D3(BJ)": -1.94, "ωB97M-V": -1.94}, {"member": "MoCl₅ [molybdenum pentachloride]", "r²SCAN+rVV10": -1.4, "rev-vdW-DF2": -1.22, "optB88-vdW": -1.43, "HSE06-D3(BJ)": -1.54}, {"member": "MoO₂Cl₂ [dichlorodioxomolybdenum]", "r²SCAN+rVV10": -1.18, "rev-vdW-DF2": -0.98, "optB88-vdW": -1.18, "HSE06-D3(BJ)": -1.31, "ωB97M-V": -1.2}, {"member": "Ru(tmm)(CO)₃ [tricarbonyl(trimethylenemethane)ruthenium]", "r²SCAN+rVV10": -0.71, "rev-vdW-DF2": -0.58, "optB88-vdW": -0.82, "HSE06-D3(BJ)": -0.79, "ωB97M-V": -0.76}]}, {"quantity": "the energy of the fastest reaction's top on the layer with one molecule missing, from the reactants, in eV", "methods_and_checks": ["Plane-wave PAW DFT on slabs in the DFT code. Learned potentials proposed the structures, r²SCAN+rVV10 converged them, and any other method is a single point on those. Energies have no zero-point terms. Each member has the fastest of its searched reactions, by transition-state theory at 250 °C and 10 Pa, so the sort can change along the series. A product can fall back until its by-product leaves, or until a further step uses it up, which is assumed to take a second. An H atom that splits off an arriving molecule on a metal is assumed not to return. The layer is one packing in a small periodic cell, on an ideal slab, and a missing molecule repeats in every cell. A real layer has a range of gaps, and boundaries and dirt, and can spread aside to make room. A co-reactant can also change it, as by hydrolysing a silane's remaining ligands. So these numbers don't say whether a real film grows. No barrier in a layer has been checked against a measurement. Forty cases on layers were searched again, from another seed and with twice the effort. In r²SCAN+rVV10, 76 bound states moved by 0.06 eV on average (5% of the binding), and three were lower by 0.2 to 0.9 eV. 126 reactions' tops moved by 0.15 eV (13% of their mean distance from the gas's level): 12 were lower by 0.2 to 1.3 eV, and 14 higher by 0.2 to 1.0. So the fastest rate at 250 °C moved over a hundredfold on 17 of 75 faces. Both searches share their potentials and their rules for sites, and can miss the same path. These are calculated steps on ideal slabs, and no forecast of whether or where a film grows, even where the methods agree. A rule that we built on such steps called 22 of 50 published cases of selective deposition rightly (44%), where always saying “no selectivity” gets 25."], "members": [{"member": "Hf(NMe₂)₄ [tetrakis(dimethylamido)hafnium]", "note": "O–H* + Hf(NMe₂)₄ → O–Hf(NMe₂)₃* + HNMe₂.", "r²SCAN+rVV10": -1.37, "rev-vdW-DF2": -1.17, "optB88-vdW": -1.54, "HSE06-D3(BJ)": -1.42, "ωB97M-V": -1.37}, {"member": "HfCl₄ [hafnium tetrachloride]", "note": "O–H* + HfCl₄ → O–HfCl₃* + HCl.", "r²SCAN+rVV10": -1.23, "rev-vdW-DF2": -0.97, "optB88-vdW": -1.19, "HSE06-D3(BJ)": -1.26, "ωB97M-V": -1.31}, {"member": "MoCl₅ [molybdenum pentachloride]", "note": "O–H* + MoCl₅ → O–MoCl₄* + HCl.", "r²SCAN+rVV10": -0.91, "rev-vdW-DF2": -0.76, "optB88-vdW": -0.94, "HSE06-D3(BJ)": -1.04}, {"member": "MoO₂Cl₂ [dichlorodioxomolybdenum]", "note": "O–H* + MoO₂Cl₂ → O–MoO₂Cl* + HCl.", "r²SCAN+rVV10": -0.57, "rev-vdW-DF2": -0.38, "optB88-vdW": -0.55, "HSE06-D3(BJ)": -0.56, "ωB97M-V": -0.54}, {"member": "Ru(tmm)(CO)₃ [tricarbonyl(trimethylenemethane)ruthenium]", "note": "O–H* + Ru(tmm)(CO)₃ → O–Ru(CO)₃(tmm·H)*.", "r²SCAN+rVV10": 0.42, "rev-vdW-DF2": 0.5, "optB88-vdW": 0.22, "HSE06-D3(BJ)": 0.44, "ωB97M-V": 0.65}]}]}